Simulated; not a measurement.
{"series": "Adsorption of compounds of Ru on Mo(110), with half a layer of O in threefold hollows (2×1)", "what_changes": "the ligands", "about": "These values are gathered from the members' own records, and the series may have further members that aren't given here. A pair of members is compared in the methods that have both. The methods disagree on it if two put it in opposite orders, each by more than any stated margin, and it's otherwise too close to tell if one is within that margin. Signs are counted likewise. A percentage is null where the mean size is within the margin. Agreement between methods doesn't show that they're right.", "quantities": [{"quantity": "adsorption energy, in eV", "methods_and_checks": ["Plane-wave PAW DFT, with one adsorbate in a periodic slab's cell. A learned potential proposed the poses, r²SCAN+rVV10 relaxed the best, and the other functionals took its lowest structure, which they relaxed again on metals and left as it was elsewhere, so another form may be lower in them. Each value is for the lowest structure found in which the adsorbate stays whole, counted from the clean slab and the free adsorbate, and is negative for binding. A member that reacted in every start, or in effect in its lowest structure, is missing. Reactions weren't searched for and no barrier was calculated, so a member with no remark on a lower product may be only metastable too. Members can also differ in their cell, as each one's coverage shows, and unlike surfaces in their slab's thickness and in how fully they're ended."], "members": [{"member": "RuO4", "note": "0.9 per nm²; O bonded to the surface's Mo at 2.05 Å, with 3 Ru–O bonds much stretched, with 2 Mo–O bonds of the slab opened; the search also met a lower product of a reaction, at -6.89 eV in r²SCAN+rVV10; its class is unchecked against measurements; its own record has a doubt", "r²SCAN+rVV10": -6.68, "rev-vdW-DF2": -5.82}, {"member": "RuCp2", "note": "0.9 per nm²; no bond to the surface; its class is unchecked against measurements", "r²SCAN+rVV10": -0.82, "rev-vdW-DF2": -0.65, "vdW-DF2": -0.58}, {"member": "Ru(chd)(CO)3", "note": "0.9 per nm²; C bonded to the surface's Mo at 2.13 Å, with 4 Mo–O bonds of the slab opened; its class is unchecked against measurements", "r²SCAN+rVV10": -2.3, "rev-vdW-DF2": -1.93, "vdW-DF2": -0.6}, {"member": "RuCpEt(CO)2", "note": "0.9 per nm²; C bonded to the surface's Mo at 2.26 Å; its class is unchecked against measurements", "r²SCAN+rVV10": -1.51, "rev-vdW-DF2": -1.18, "vdW-DF2": -0.09}, {"member": "Ru(dmbd)(CO)3", "note": "0.9 per nm²; C bonded to the surface's Mo at 2.07 Å, with 4 Mo–O bonds of the slab opened; its class is unchecked against measurements", "r²SCAN+rVV10": -2.36, "rev-vdW-DF2": -2.01, "vdW-DF2": -0.49}, {"member": "Ru(C6H6)(chd)", "note": "0.9 per nm²; Ru bonded to the surface's Mo at 2.72 Å, with 4 Ru–C bonds much stretched; the search also met a lower product of a reaction, at -2.25 eV in r²SCAN+rVV10; its class is unchecked against measurements; its own record has a doubt", "r²SCAN+rVV10": -1.11, "rev-vdW-DF2": -0.78}, {"member": "Ru(EtCp)2", "note": "0.9 per nm²; C partly bonded to the surface's Mo at 2.99 Å; its class is unchecked against measurements", "r²SCAN+rVV10": -1.11, "rev-vdW-DF2": -0.9, "vdW-DF2": -0.8}, {"member": "Ru(EtCp)(dmpd)", "note": "0.9 per nm²; H partly bonded to the surface's Mo at 2.28 Å; its class is unchecked against measurements", "r²SCAN+rVV10": -1.28, "rev-vdW-DF2": -1.08, "vdW-DF2": -0.98}, {"member": "Ru(acac)3", "note": "0.6 per nm²; Ru bonded to the surface's O at 2.08 Å, with 1 Ru–O bond much stretched; its class is unchecked against measurements; its own record has a doubt", "r²SCAN+rVV10": -2.03, "rev-vdW-DF2": -1.63, "vdW-DF2": -1.37}], "agreement": {"margin": 0.05, "all methods": {"on_each_member's_sign": {"agree": 9, "disagree": 0}, "on_each_pair's_order": {"agree": 23, "disagree": 11, "too_close_to_tell": 2}}, "rev-vdW-DF2 against r²SCAN+rVV10": {"on_each_member's_sign": {"agree": 9, "disagree": 0}, "on_each_pair's_order": {"agree": 35, "disagree": 0, "too_close_to_tell": 1}, "mean_difference": 0.358, "mean_absolute_difference_as_percent_of_the_mean_size": 16.8, "mean_absolute_difference_in_changes_between_members_as_percent_of_their_mean_size": 12.2}, "vdW-DF2 against r²SCAN+rVV10": {"on_each_member's_sign": {"agree": 7, "disagree": 0}, "on_each_pair's_order": {"agree": 9, "disagree": 11, "too_close_to_tell": 1}, "mean_difference": 0.929, "mean_absolute_difference_as_percent_of_the_mean_size": 57.0, "mean_absolute_difference_in_changes_between_members_as_percent_of_their_mean_size": 113.5}}}]}